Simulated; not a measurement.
{"material": "Fm-3m TiC(100) on Pbam PbZrO₃(001)", "family": "metals on semiconductors and insulators", "design": {"substrate": "PbZrO3", "film": "TiC", "fit": 1}, "method": "One abrupt interface between two stoichiometric slabs in vacuum, at 0 K, with the film strained to the substrate. Indices are on the axes of each space group's standard setting. Each crystal was relaxed beforehand in r²SCAN+rVV10 in VASP. The learned potential PET-MAD ranked its faces and endings, and with D3 chose the arrangement, and but for magnetic metals and some other magnets set the film's thinning and inner displacements and each slab's far face, which DFT holds as they are. r²SCAN+rVV10 in our DFT code (PAW, 480 eV, dipole correction) relaxed up to 6 Å on each side of the interface, and the same atoms of each slab alone, for up to three pairs of endings. The values are those of the pair with the highest work of separation less the cost of its two cuts, which is the potential's less what the bare slabs gain in DFT. Band edges are those of the unstrained bulk crystals in HSE06, plus any spin–orbit shift from r²SCAN in VASP, lined up by the atoms' potentials in each slab's middle, and followed to the interface along any field there.", "check_against_measurements": {"summary": "The barriers were compared with published measurements on 249 pairs, whatever face was measured and with a pair's two barriers related by its measured gap, and were 0.45 eV off for electrons and 0.53 for holes (root mean square), with the largest misses on wide gaps. Their differences between two substrates under one metal beat predicting none, though for electrons only narrowly without the gaps of over 5 eV, but those between two metals on one substrate didn't: they were 0.44 eV off against 0.38, though 70% of those measured at 0.2 eV or more had the right sign. The works were compared with those of 62 pairs, mostly from liquid drops on ceramics or glass and then raised by 28% (the median by which the solid metals' calculated surface energies exceed their liquids' measured surface tensions), and were 0.76 J/m² too high on average, most of all on nitrides, SiC and diamond, and their differences were worse than predicting none (1.04 against 0.54 J/m²). The dipole is unchecked. Where two metals' barriers were calculated to differ by 0.65 eV or more, the measured difference was typically a third of that, so a ranking of metals is the calculation's, and may not hold in real contacts. The 25 electron barriers that were calculated at 0.6 eV or less, with 1.5 eV or more for holes, were 0.5 eV too low on average. About a fifth of the library was added after this comparison: most of its magnets, ordered alloys and semimetals, every crystal of over 24 atoms, and those with Pr, Nd or a noble gas. Eleven electron barriers with those metals, seven of them Cr's, were then 0.77 eV off, or 0.43 without Cr on BN, which was 2.2 eV too low. Three more were stopped unfinished.", "properties": {"electron barrier": {"bar": "missed, with an error in a change of substrate of 0.63 eV, against a bar of 0.40 and 1.31 for predicting no change", "least_change_taken_as_resolved": "0.65 eV"}, "hole barrier": {"bar": "missed, with an error in a change of substrate of 0.80 eV, against a bar of 0.40 and 1.71 for predicting no change", "least_change_taken_as_resolved": "0.8 eV"}}, "failed": {"a barrier's change between two metals on one substrate": "an error of 0.44 eV, against a bar of 0.40 and 0.38 for predicting no change", "work of separation": "an error in a change of 1.04 J/m², against a bar of 0.45 and 0.54 for predicting no change"}}, "warnings": ["Only those faces of PbZrO₃ that have small cells were tried, so it may have one of lower energy.", "Nothing tests how far the two crystals would react in time, or whether this interface could be grown. Other faces, endings or oxygen contents can give very different values."], "caution": "Some of these results are doubtful; see the notes after them.", "substrate": {"formula": "PbZrO3", "space_group": "Pbam", "lattice_lengths_A": [5.88, 11.804, 8.193], "face": "(001)", "cells_in_the_ending": 1, "outer_planes_before_relaxing": "O₄, Zr₄O₄ at 0.5 Å, Pb₄O₄ at 2.4 Å", "on_the_relaxed_bare_face": "each element's outermost atom lies at a depth of 0.0 Å for O, 0.4 Å for Zr and 2.2 Å for Pb", "hse06_gap_eV": 3.53, "r2scan_rvv10_gap_without_spin_orbit_coupling_eV": 3.12, "spin_orbit_coupling_included": true, "bare_ionisation_energy_eV": 5.81, "bare_electron_affinity_eV": 2.28}, "film": {"formula": "TiC", "space_group": "Fm-3m", "lattice_lengths_A": [4.326, 4.326, 4.326], "face": "(100)", "cells_in_the_ending": 1, "outer_planes_before_relaxing": "TiC, TiC at 2.2 Å", "on_the_relaxed_bare_face": "each element's outermost atom lies at a depth of 0.0 Å for C and 0.1 Å for Ti", "note": "The lattice lengths are the unstrained crystal's, and the bare levels the strained film's.", "bare_work_function_eV": 4.51}, "fit": "8 cells of TiC(100) on 1 of PbZrO₃(001), with [011] along [100], in 69.4 Å² and 216 atoms; the film is strained by −3.5% and −3.9% in the plane and +1.9% along its normal", "values": {"electron_barrier_eV": 1.19, "hole_barrier_eV": 2.34, "work_of_separation_J_per_m2": 2.26, "shortest_distance_across_A": 2.06, "interface_dipole_eV": 1.03}, "standard_errors": {"work_of_separation_J_per_m2": 0.01, "electron_barrier_eV": 0.03, "hole_barrier_eV": 0.03, "interface_dipole_eV": 0.05, "shortest_distance_across_A": 0.02}, "definitions": {"electron_barrier_eV": "The substrate's conduction edge less the Fermi level.", "hole_barrier_eV": "The Fermi level less the substrate's valence edge.", "work_of_separation_J_per_m2": "The energy to part the interface into two relaxed slabs, with the film still strained.", "shortest_distance_across_A": "The shortest distance between an atom of the substrate and one of the film.", "interface_dipole_eV": "How far joining raises the film's levels against the substrate's, from where a common vacuum level puts them.", "standard_errors": "Rough allowances for tied endings, a field in a slab, charge in r²SCAN's bands or a semimetal's gap on the k-mesh. They aren't statistical, and leave out the method's own error."}, "search": ["the learned potential PET-MAD, with D3's dispersion, relaxed 30 placings of 3 pairs of endings, and has a work of separation of 2.49 J/m² for this one", "PbZrO₃ ends, before relaxing and in one cell of its face, in O₄, Zr₄O₄ at 0.5 Å, Pb₄O₄ at 2.4 Å", "TiC ends, before relaxing and in one cell of its face, in TiC, TiC at 2.2 Å"], "other_endings": ["in the same DFT with PbZrO₃ ending in Zr₄O₄, O₄ at 0.5 Å, Pb₄O₄ at 2.3 Å, which ranks 0.02 J/m² behind: electron barrier 1.14 eV, hole barrier 2.39 eV, dipole +1.14 eV and work of separation 2.25 J/m², with a bare ionisation energy of 5.76 eV for PbZrO₃ and Ti–O nearest across (its joined cell's furthest atom, of Pb, moved 0.61 Å)", "in the same DFT with PbZrO₃ ending in Pb₄O₄, Zr₄O₄ at 1.9 Å, O₄ at 2.3 Å, which ranks 1.40 J/m² behind: electron barrier 1.02 eV, hole barrier 2.52 eV, dipole +1.66 eV and work of separation 0.87 J/m², with a bare ionisation energy of 5.37 eV for PbZrO₃ and Ti–O nearest across (its joined cell's furthest atom, of O, moved 0.56 Å)", "another pair of endings ties with the first, in this ranking or in the potential's alone, so its values could have come first"], "bonding": "shortest distance across 2.06 Å (Ti–O, the film's atom first); contacts within 1.17 times their covalent radii and 0.7 Å of both atoms' shortest: Ti–O 11.5 per nm² at 2.06–2.42 Å, C–Zr 5.8 per nm² at 2.27 Å", "structure": {"cell_A": [[5.88, 0.0, 0.0], [0.0, 11.804, 0.0], [0.0, 0.0, 50.4]], "symbols": "Pb Pb Pb Pb O O O O O O O O Zr Zr Zr Zr O O O O Pb Pb Pb Pb O O O O O O O O Zr Zr Zr Zr O O O O Pb Pb Pb Pb O O O O O O O O Zr Zr Zr Zr O O O O Pb Pb Pb Pb O O O O O O O O Zr Zr Zr Zr O O O O Pb Pb Pb Pb O O O O O O O O Zr Zr Zr Zr O O O O Pb Pb Pb Pb O O O O O O O O Zr Zr Zr Zr O O O O Ti C Ti C Ti C Ti C Ti C Ti C Ti C Ti C Ti C Ti C Ti C Ti C Ti C Ti C Ti C Ti C Ti C Ti C Ti C Ti C Ti C Ti C Ti C Ti C Ti C Ti C Ti C Ti C Ti C Ti C Ti C Ti C Ti C Ti C Ti C Ti C Ti C Ti C Ti C Ti C Ti C Ti C Ti C Ti C Ti C Ti C Ti C Ti C", "substrate_atoms": 120, "positions_from_the_learned_potential_A": [[0.82, 1.59, 7.13], [4.79, 10.03, 7.46], [3.76, 4.32, 7.13], [1.85, 7.67, 7.47], [1.24, 9.85, 7.43], [4.61, 2.26, 7.59], [4.18, 7.85, 7.43], [1.67, 3.64, 7.59], [0.28, 0.32, 9.02], [3.23, 5.58, 9.03], [0.26, 6.09, 9.26], [3.19, 11.62, 9.26], [4.49, 7.27, 9.4], [1.43, 4.41, 9.53], [4.36, 1.49, 9.53], [1.54, 10.44, 9.39], [5.47, 9.19, 9.53], [0.03, 3.01, 10.03], [2.97, 2.89, 10.04], [2.53, 8.52, 9.54], [1.24, 1.54, 11.52], [4.63, 10.25, 11.53], [4.18, 4.36, 11.52], [1.69, 7.46, 11.53], [1.18, 10.56, 11.46], [4.71, 1.02, 11.54], [4.12, 7.15, 11.46], [1.77, 4.88, 11.54], [0.18, 2.82, 13.3], [5.7, 8.99, 13.3], [2.76, 8.72, 13.3], [3.12, 3.09, 13.3], [1.42, 4.43, 13.57], [4.46, 7.37, 13.57], [1.52, 10.34, 13.57], [4.36, 1.47, 13.57], [0.0, 5.9, 13.75], [2.94, 0.0, 13.75], [0.0, 0.0, 13.95], [2.94, 5.9, 13.95], [1.19, 1.45, 15.61], [4.69, 10.35, 15.61], [4.13, 4.45, 15.61], [1.75, 7.35, 15.61], [1.32, 9.95, 15.61], [4.56, 1.86, 15.61], [4.26, 7.76, 15.61], [1.62, 4.04, 15.61], [0.0, 0.0, 17.27], [2.94, 5.9, 17.27], [0.0, 5.9, 17.48], [2.94, 0.0, 17.48], [4.46, 7.37, 17.66], [1.42, 4.43, 17.66], [4.36, 1.47, 17.66], [1.52, 10.34, 17.66], [5.7, 8.99, 17.92], [0.18, 2.82, 17.92], [3.12, 3.09, 17.92], [2.76, 8.72, 17.92], [1.23, 1.52, 19.71], [4.65, 10.28, 19.71], [4.17, 4.38, 19.71], [1.71, 7.42, 19.71], [1.18, 10.69, 19.71], [4.7, 1.11, 19.71], [4.12, 7.01, 19.71], [1.76, 4.79, 19.71], [0.18, 2.82, 21.49], [5.7, 8.99, 21.49], [2.76, 8.72, 21.49], [3.12, 3.09, 21.49], [1.42, 4.43, 21.76], [4.46, 7.37, 21.76], [1.52, 10.34, 21.76], [4.36, 1.47, 21.76], [0.0, 5.9, 21.94], [2.94, 0.0, 21.94], [0.0, 0.0, 22.15], [2.94, 5.9, 22.15], [1.19, 1.45, 23.8], [4.69, 10.35, 23.8], [4.13, 4.45, 23.8], [1.75, 7.35, 23.8], [1.32, 9.95, 23.8], [4.56, 1.86, 23.8], [4.26, 7.76, 23.8], [1.62, 4.04, 23.8], [0.0, 0.0, 25.46], [2.94, 5.9, 25.46], [5.87, 5.9, 25.76], [2.94, 0.0, 25.76], [4.46, 7.4, 25.84], [1.43, 4.41, 25.84], [4.36, 1.49, 25.84], [1.52, 10.31, 25.84], [5.68, 9.0, 26.13], [0.21, 2.79, 26.13], [3.15, 3.11, 26.13], [2.74, 8.7, 26.14], [1.22, 1.45, 27.97], [4.66, 10.37, 27.99], [4.17, 4.48, 27.97], [1.72, 7.36, 28.0], [1.17, 10.69, 27.89], [4.72, 1.12, 27.89], [4.11, 7.02, 27.89], [1.78, 4.77, 27.89], [0.05, 2.91, 29.96], [5.84, 8.9, 29.94], [2.9, 8.81, 29.94], [2.98, 2.99, 29.98], [1.44, 4.43, 29.95], [4.45, 7.37, 29.95], [1.51, 10.34, 29.94], [4.38, 1.47, 29.95], [0.0, 5.9, 30.09], [2.95, 0.0, 30.09], [0.0, 11.8, 30.15], [2.94, 5.9, 30.14], [1.47, 4.43, 43.16], [0.0, 5.9, 43.27], [0.0, 5.9, 41.02], [1.47, 4.42, 41.05], [1.47, 4.43, 38.84], [0.0, 5.9, 38.86], [0.0, 5.9, 36.65], [1.47, 4.42, 36.66], [1.48, 4.43, 34.48], [0.0, 5.9, 34.45], [0.0, 5.9, 32.25], [1.47, 4.42, 32.2], [1.47, 1.47, 43.16], [0.0, 2.95, 43.27], [0.0, 2.95, 41.02], [1.47, 1.47, 41.05], [1.47, 1.48, 38.84], [0.0, 2.95, 38.86], [0.0, 2.95, 36.65], [1.47, 1.47, 36.66], [1.47, 1.47, 34.45], [0.0, 2.95, 34.45], [0.01, 2.95, 32.28], [1.48, 1.48, 32.31], [1.47, 10.33, 43.16], [0.0, 11.8, 43.27], [0.0, 11.8, 41.02], [1.47, 10.33, 41.05], [1.47, 10.33, 38.84], [0.0, 11.8, 38.86], [0.0, 11.8, 36.66], [1.47, 10.33, 36.66], [1.47, 10.33, 34.48], [0.0, 11.8, 34.46], [0.0, 0.0, 32.22], [1.48, 10.32, 32.2], [1.47, 7.38, 43.16], [0.0, 8.85, 43.27], [0.0, 8.85, 41.02], [1.47, 7.38, 41.05], [1.47, 7.38, 38.84], [0.0, 8.85, 38.86], [0.0, 8.85, 36.65], [1.47, 7.38, 36.66], [1.47, 7.37, 34.46], [0.0, 8.85, 34.45], [0.0, 8.86, 32.28], [1.47, 7.38, 32.31], [4.41, 4.43, 43.16], [2.94, 5.9, 43.27], [2.94, 5.9, 41.02], [4.41, 4.42, 41.05], [4.41, 4.43, 38.84], [2.94, 5.9, 38.86], [2.94, 5.9, 36.65], [4.41, 4.42, 36.66], [4.41, 4.43, 34.45], [2.94, 5.9, 34.46], [2.94, 5.9, 32.23], [4.42, 4.42, 32.32], [4.41, 1.47, 43.16], [2.94, 2.95, 43.27], [2.94, 2.95, 41.02], [4.41, 1.47, 41.05], [4.41, 1.48, 38.84], [2.94, 2.95, 38.86], [2.94, 2.95, 36.65], [4.41, 1.47, 36.66], [4.42, 1.47, 34.48], [2.94, 2.95, 34.45], [2.95, 2.96, 32.27], [4.41, 1.48, 32.2], [4.41, 10.33, 43.16], [2.94, 11.8, 43.27], [2.94, 11.8, 41.02], [4.41, 10.33, 41.05], [4.41, 10.33, 38.84], [2.94, 11.8, 38.86], [2.94, 0.0, 36.66], [4.41, 10.33, 36.66], [4.41, 10.33, 34.46], [2.94, 11.8, 34.45], [2.94, 0.0, 32.26], [4.41, 10.32, 32.32], [4.41, 7.38, 43.16], [2.94, 8.85, 43.27], [2.94, 8.85, 41.02], [4.41, 7.38, 41.05], [4.41, 7.38, 38.84], [2.94, 8.85, 38.86], [2.94, 8.85, 36.65], [4.41, 7.38, 36.65], [4.41, 7.37, 34.48], [2.94, 8.85, 34.45], [2.94, 8.85, 32.28], [4.42, 7.38, 32.2]], "relaxed_positions_A": [[0.82, 1.59, 7.13], [4.79, 10.03, 7.46], [3.76, 4.32, 7.13], [1.85, 7.67, 7.47], [1.24, 9.85, 7.43], [4.61, 2.26, 7.59], [4.18, 7.85, 7.43], [1.67, 3.64, 7.59], [0.28, 0.32, 9.02], [3.23, 5.58, 9.03], [0.26, 6.09, 9.26], [3.19, 11.62, 9.26], [4.49, 7.27, 9.4], [1.43, 4.41, 9.53], [4.36, 1.49, 9.53], [1.54, 10.44, 9.39], [5.47, 9.19, 9.53], [0.03, 3.01, 10.03], [2.97, 2.89, 10.04], [2.53, 8.52, 9.54], [1.24, 1.54, 11.52], [4.63, 10.25, 11.53], [4.18, 4.36, 11.52], [1.69, 7.46, 11.53], [1.18, 10.56, 11.46], [4.71, 1.02, 11.54], [4.12, 7.15, 11.46], [1.77, 4.88, 11.54], [0.18, 2.82, 13.3], [5.7, 8.99, 13.3], [2.76, 8.72, 13.3], [3.12, 3.09, 13.3], [1.42, 4.43, 13.57], [4.46, 7.37, 13.57], [1.52, 10.34, 13.57], [4.36, 1.47, 13.57], [0.0, 5.9, 13.75], [2.94, 0.0, 13.75], [0.0, 0.0, 13.95], [2.94, 5.9, 13.95], [1.19, 1.45, 15.61], [4.69, 10.35, 15.61], [4.13, 4.45, 15.61], [1.75, 7.35, 15.61], [1.32, 9.95, 15.61], [4.56, 1.86, 15.61], [4.26, 7.76, 15.61], [1.62, 4.04, 15.61], [0.0, 0.0, 17.27], [2.94, 5.9, 17.27], [0.0, 5.9, 17.48], [2.94, 0.0, 17.48], [4.46, 7.37, 17.66], [1.42, 4.43, 17.66], [4.36, 1.47, 17.66], [1.52, 10.34, 17.66], [5.7, 8.99, 17.92], [0.18, 2.82, 17.92], [3.12, 3.09, 17.92], [2.76, 8.72, 17.92], [1.23, 1.52, 19.71], [4.65, 10.28, 19.71], [4.17, 4.38, 19.71], [1.71, 7.42, 19.71], [1.18, 10.69, 19.71], [4.7, 1.11, 19.71], [4.12, 7.01, 19.71], [1.76, 4.79, 19.71], [0.18, 2.82, 21.49], [5.7, 8.99, 21.49], [2.76, 8.72, 21.49], [3.12, 3.09, 21.49], [1.42, 4.43, 21.76], [4.46, 7.37, 21.76], [1.52, 10.34, 21.76], [4.36, 1.47, 21.76], [0.0, 5.9, 21.94], [2.94, 0.0, 21.94], [0.0, 0.0, 22.15], [2.94, 5.9, 22.15], [1.19, 1.45, 23.8], [4.69, 10.35, 23.8], [4.13, 4.45, 23.8], [1.75, 7.35, 23.8], [1.32, 9.95, 23.8], [4.56, 1.86, 23.8], [4.26, 7.76, 23.8], [1.62, 4.04, 23.8], [0.0, 0.0, 25.46], [2.94, 5.9, 25.46], [5.88, 5.9, 25.74], [2.94, 0.0, 25.74], [4.45, 7.39, 25.85], [1.43, 4.42, 25.84], [4.37, 1.49, 25.84], [1.51, 10.32, 25.85], [5.67, 9.01, 26.13], [0.22, 2.79, 26.12], [3.16, 3.12, 26.12], [2.73, 8.7, 26.13], [1.22, 1.45, 27.99], [4.66, 10.35, 28.0], [4.17, 4.45, 27.99], [1.72, 7.36, 28.01], [1.17, 10.7, 27.89], [4.72, 1.11, 27.89], [4.11, 7.0, 27.89], [1.78, 4.79, 27.89], [0.05, 2.91, 29.92], [5.84, 8.9, 29.9], [2.9, 8.81, 29.9], [2.99, 2.99, 29.93], [1.44, 4.43, 29.93], [4.45, 7.37, 29.93], [1.51, 10.34, 29.93], [4.38, 1.47, 29.93], [0.0, 5.9, 30.1], [2.94, -0.0, 30.1], [0.0, 11.8, 30.17], [2.94, 5.9, 30.17], [1.47, 4.43, 43.18], [0.0, 5.9, 43.3], [0.0, 5.9, 41.04], [1.47, 4.43, 41.07], [1.47, 4.43, 38.87], [0.0, 5.9, 38.88], [0.0, 5.9, 36.68], [1.47, 4.43, 36.67], [1.48, 4.43, 34.5], [0.0, 5.9, 34.47], [0.0, 5.9, 32.27], [1.47, 4.42, 32.2], [1.47, 1.48, 43.18], [0.0, 2.95, 43.3], [0.0, 2.95, 41.04], [1.47, 1.47, 41.07], [1.47, 1.48, 38.87], [0.0, 2.95, 38.88], [0.0, 2.95, 36.67], [1.47, 1.48, 36.68], [1.47, 1.47, 34.48], [0.0, 2.95, 34.47], [0.0, 2.95, 32.31], [1.48, 1.48, 32.33], [1.47, 10.33, 43.18], [0.0, 11.8, 43.3], [0.0, 11.81, 41.04], [1.47, 10.33, 41.07], [1.47, 10.33, 38.87], [0.0, 11.8, 38.88], [0.0, 11.8, 36.67], [1.47, 10.33, 36.67], [1.47, 10.34, 34.5], [0.0, 11.8, 34.48], [0.0, 0.0, 32.23], [1.48, 10.32, 32.2], [1.47, 7.38, 43.18], [0.0, 8.85, 43.3], [0.0, 8.85, 41.04], [1.47, 7.38, 41.07], [1.47, 7.38, 38.87], [0.0, 8.85, 38.88], [0.0, 8.85, 36.67], [1.47, 7.38, 36.68], [1.47, 7.37, 34.48], [0.0, 8.85, 34.47], [0.0, 8.86, 32.31], [1.47, 7.39, 32.33], [4.41, 4.43, 43.18], [2.94, 5.9, 43.3], [2.94, 5.9, 41.04], [4.41, 4.43, 41.07], [4.41, 4.43, 38.87], [2.94, 5.9, 38.88], [2.94, 5.9, 36.67], [4.41, 4.43, 36.68], [4.41, 4.43, 34.48], [2.94, 5.9, 34.48], [2.94, 5.9, 32.23], [4.42, 4.42, 32.33], [4.41, 1.48, 43.18], [2.94, 2.95, 43.3], [2.94, 2.95, 41.04], [4.41, 1.47, 41.07], [4.41, 1.48, 38.87], [2.94, 2.95, 38.88], [2.94, 2.95, 36.67], [4.41, 1.48, 36.67], [4.42, 1.47, 34.5], [2.94, 2.95, 34.47], [2.94, 2.96, 32.3], [4.41, 1.48, 32.2], [4.41, 10.33, 43.18], [2.94, 11.8, 43.3], [2.94, 11.81, 41.04], [4.41, 10.33, 41.07], [4.41, 10.33, 38.87], [2.94, 11.8, 38.88], [2.94, 0.0, 36.68], [4.41, 10.33, 36.68], [4.41, 10.33, 34.48], [2.94, 11.8, 34.47], [2.94, -0.0, 32.27], [4.41, 10.32, 32.33], [4.41, 7.38, 43.18], [2.94, 8.85, 43.3], [2.94, 8.85, 41.04], [4.41, 7.38, 41.07], [4.41, 7.38, 38.87], [2.94, 8.85, 38.88], [2.94, 8.85, 36.67], [4.41, 7.38, 36.67], [4.41, 7.37, 34.5], [2.94, 8.85, 34.47], [2.94, 8.85, 32.31], [4.42, 7.39, 32.2]], "largest_force_eV_per_A": 0.015}, "notes_on_the_results": {"known_limit": "Against measurements of liquid metals on crystals with a gap, this method's works of separation did worse than predicting no change. They are those of ideal, clean faces, and can be many times the measured ones, above all on diamond, SiC and nitrides. "}, "run_times": ["structure search with the learned potential PET-MAD and D3 (216 atoms): 552 s on 16 vCPUs (AMD EPYC).", "r²SCAN+rVV10 potentials and edges of a bulk crystal in our DFT code (40 atoms): 16 s on 16 vCPUs (Intel Xeon).", "HSE06 band edges of a bulk crystal in our DFT code (40 atoms): 50 s on 60 vCPUs (AMD EPYC).", "r²SCAN+rVV10 relaxation of a slab in our DFT code, 7 runs (96 to 216 atoms): 126 to 1,569 s each on 16 vCPUs (AMD EPYC, Intel Xeon).", "r²SCAN+rVV10 single point of a slab in our DFT code, 3 runs (216 atoms): 473 to 853 s each on 60 vCPUs (AMD EPYC, Intel Xeon).", "r²SCAN+rVV10 single point of a slab in our DFT code, 4 runs (96 to 120 atoms): 120 to 218 s each on 16 vCPUs (AMD EPYC, Intel Xeon)."]}